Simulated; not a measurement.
{"property": "energy of slip along a plane", "host": "Ti", "host_structure": "hcp", "slip": "slip by 1/3[1 -1 0 0] on (0 0 0 1)", "condition": "+2% of biaxial strain", "series": ["The slip by 1/3[1 -1 0 0] on (0 0 0 1) in hcp Ti, by biaxial strain"], "definition": "It's the generalised stacking-fault energy: the excess over the perfect crystal, for each unit of area, as the crystal above a plane slips on that below. Its highest value is the unstable fault energy, and isn't a dislocation's Peierls barrier. On the straight path the atoms and the cell relax only along the normal. No atom relaxes along the vector, and the plane keeps its smallest cell, so a lower route may exist. The strain lies in the fault's plane, and the crystal is free along the normal.", "method": "r²SCAN, with plane waves and PAW, in a leaning periodic cell of 10 atoms with no vacuum, and one slip plane in its 23 Å. The learned potential PET-MAD mapped 77 shifts, up to 0.6 Å to either side of the straight path, in the unstrained neutral crystal. It found no route over 4% lower, and r²SCAN's top fell by under 2% when it was shaken and freed sideways. The plane waves faded out smoothly about a cutoff of 360 eV, with Gaussian smearing of 0.2 eV, and energies are taken to zero width. It was relaxed on 15×15×2 k-points, and its energy is on 29×29×4. The DFT code's search for lower electronic states ran on each final structure, and included magnetic ones. PBEsol, RPBE and LDA repeated the highest points and the end as single points on r²SCAN's structures, at 330, 330 and 330 eV. The structures were scaled by 0.989 for PBEsol, 1.011 for RPBE and 0.976 for LDA, which brings the pure host to that functional's own volume. There is no spin–orbit coupling, and no vibration or temperature. Neighbours are listed out to 3.51 Å, or to 1.22 times the nearest one's distance if that is more.", "known_errors": "The energy of slip hasn't been checked against measurements. Cells half as long again moved six curves' tops by 0.3% on average. A search on a wider grid, with about four times the points, found no lower unbroken path for any of 20 curves drawn at random. The effect of strain or of carriers hasn't been checked against measurements.", "doubts": ["Some of these results are doubtful; see the notes after them."], "geometry_r2SCAN": {"vector_in_the_printed_cells_ang": [0.0, 1.729, 0.0], "its_length_ang": 1.729, "gap_between_the_atomic_planes_ang": 2.284}, "straight_path": {"highest_energy_mJ_per_m2": {"r2SCAN": 476, "PBEsol": 431, "RPBE": 412, "LDA": 422}, "agreement": "The methods agree on the sign. They span 64, or 15% of their mean size.", "its_share_of_the_vector": 0.73, "steepest_slope_r2SCAN_GPa": 7.0, "curve_r2SCAN": {"share_of_the_vector": [0.1, 0.2, 0.3, 0.4, 0.5, 0.6, 0.7, 0.73, 0.8, 0.9, 1.0], "energy_mJ_per_m2": [30.4, 114, 229, 327, 374, 408, 452, 476, 438, 385, 364], "restoring_stress_GPa": [3.26, 5.56, 6.37, 4.19, 2.05, 2.07, 1.64, -0.83, -3.03, -2.08, 0.0], "expansion_along_the_normal_ang": [0.0, 0.02, 0.04, 0.07, 0.1, 0.12, 0.13, 0.1, 0.1, 0.1, 0.1], "largest_moment_muB": [0.0, 0.0, 0.0, 0.34, 0.55, 0.59, 0.52, 0.31, 0.0, 0.0, 0.0], "shortest_distance_across_the_plane_ang": ["Ti–Ti 2.82", "Ti–Ti 2.80", "Ti–Ti 2.80", "Ti–Ti 2.82", "Ti–Ti 2.82", "Ti–Ti 2.84", "Ti–Ti 2.86", "Ti–Ti 2.83", "Ti–Ti 2.83", "Ti–Ti 2.85", "Ti–Ti 2.90"]}, "at_the_highest_point_r2SCAN": {"on_the_coarser_mesh_mJ_per_m2": 481, "nearest_inequivalent_atoms": [{"element": "Ti", "height_ang": -3.46, "neighbours_ang": "3 Ti at 2.861, 3 Ti at 2.876, 6 Ti at 2.995", "moment_muB": -0.01}, {"element": "Ti", "height_ang": -1.18, "neighbours_ang": "2 Ti at 2.831, 3 Ti at 2.861, 6 Ti at 2.995, 1 Ti at 3.231", "moment_muB": 0.31}], "cell_ang": [[2.995, 0.0, 0.0], [1.497, 2.593, 0.0], [0.0, 1.262, 22.94]], "atoms_ang": ["Ti 1.497 0.864 1.084", "Ti 2.995 1.729 3.364", "Ti 1.497 0.864 5.662", "Ti 2.995 1.729 7.941", "Ti 1.497 2.127 10.311", "Ti 2.995 2.991 12.591", "Ti 1.497 2.127 14.889", "Ti 2.995 2.991 17.169", "Ti 1.497 2.127 19.455", "Ti 2.995 2.991 21.739"]}}, "energy_at_the_straight_path's_end_mJ_per_m2": {"r2SCAN": 364, "PBEsol": 343, "RPBE": 314, "LDA": 356}, "perfect_crystal_r2SCAN": {"space_group": "P6_3/mmc (194)", "unstrained_cell_to_which_the_indices_refer": {"a_ang": 2.936, "b_ang": 2.936, "c_ang": 4.639, "alpha": 90.0, "beta": 90.0, "gamma": 120.0}, "bulk_modulus_at_fixed_shape_and_sites_GPa": 117, "stress_xx_yy_zz_GPa_tension_positive": [4.1, 4.1, 0.0], "atoms": [{"element": "Ti", "neighbours_ang": "6 Ti at 2.865, 6 Ti at 2.995"}]}, "notes_on_the_results": {"doubts": ["r²SCAN gave atoms moments of up to 0.59 μB, though the host isn't a magnet. It tends to overstate metals' magnetism."]}, "run_times": ["r²SCAN relaxation of the perfect crystal, in the DFT code (2 atoms): 17 s on 8 vCPUs (AMD EPYC).", "a search of paths of slip on the learned potential PET-MAD (6 atoms): 24 s on 16 vCPUs (Intel Xeon).", "r²SCAN single points of the perfect crystal, in the DFT code (10 atoms): 125 s on 8 vCPUs (Intel Xeon).", "r²SCAN relaxations and single points along a slip, in the DFT code, 3 runs (10 atoms): 367 to 4,067 s each on 16 vCPUs (AMD EPYC, Intel Xeon).", "PBEsol search for the perfect crystal's volume, in the DFT code (2 atoms): 5 s on 8 vCPUs (AMD EPYC).", "PBEsol single points on r²SCAN's structures, in the DFT code (10 atoms): 105 s on 16 vCPUs (AMD EPYC).", "RPBE search for the perfect crystal's volume, in the DFT code (2 atoms): 7 s on 8 vCPUs (AMD EPYC).", "RPBE single points on r²SCAN's structures, in the DFT code (10 atoms): 179 s on 16 vCPUs (AMD EPYC 9755).", "LDA search for the perfect crystal's volume, in the DFT code (2 atoms): 5 s on 8 vCPUs (AMD EPYC).", "LDA single points on r²SCAN's structures, in the DFT code (10 atoms): 149 s on 16 vCPUs (Intel Xeon)."]}